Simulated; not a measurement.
{"series": "Thermal ALD from Ru(tmm)(CO)3 and O3 and then H2", "what_changes": "the film or its face", "about": "These values are gathered from the members' own records, and the series may have further members that aren't given here. A pair of members is compared in the methods that have both. The methods disagree on it if two put it in opposite orders, each by more than any stated margin, and it's otherwise too close to tell if one is within that margin. Signs are counted likewise. A percentage is null where the mean size is within the margin. Agreement between methods doesn't show that they're right.", "quantities": [{"quantity": "the lowest temperature at which the film grows, limited or not, in K", "methods_and_checks": ["Our own mean-field simulations of thermal ALD on one face of the film, every 25 °C from 50 to 650 °C, with rate constants from plane-wave DFT: rev-vdW-DF2's structures and vibrations, and each functional's single points. Doses are 10 Pa of the precursor for 2 s and 100 Pa of each co-reactant for 10 s. optB88-vdW is close kin to rev-vdW-DF2, and RPBE has no dispersion, which can give a molecule a false barrier to landing. The model has only the film's own surface and buries free carbon only where a quantity says so, so it can miss the decomposition that ends a real window. It assumes that by-products never return, so that an uphill cycle can run, that a dose of Si or B limits itself, and that just one layer of a compound film can react in a cycle, and mixes freely. It also assumes that H and a co-reactant's own species don't crowd the precursor's, though in DFT's layers they do. Many windows rest on that, so a note gives rev-vdW-DF2's value with shared crowding where it differs. Each cycle has its own list of steps, whose choice can change a carbon-bearing precursor's growth hundreds of times, and decide whether there is any. A full layer can jam, since a step's products need their whole size in it, which can give a false lack of growth. Growth can be very sensitive to those sizes: making one residue 7% smaller cut one cycle's a hundredfold, and giving fragments that differ only in H their own sizes, in place of one, moved some onsets by over 200 K, in several functionals alike. Growth counts as the film's where it's near its composition, the precursor doesn't go on depositing with its residues, and no one foreign solid stays favoured, with over one atom a nm² of its foreign elements on the face, through all the doses (in unlimited growth, the precursor's) of the last cycle, or of most of the last ones where they swing. One usually is after some dose, so a real film may be impure. Growth doesn't count as self-limited where a longer dose of the precursor, or of a co-reactant with Al or Zn, was found to raise the deposit steeply, to several layers. All four functionals put every checked deposition from a halide, a carbonyl or RuO4 too far uphill, by about half of its enthalpy's mean size, so a lack of growth, or etching, may be false even where they agree. This model missed our pass mark against published processes (70% of each outcome right, and temperatures within 50 K, better than guessing their median and 75% in order). So did an earlier version, whose cases guided its changes. It ran at its own doses, on flat faces, and is fitted to no case, but wasn't built blind to any. Growth counted, self-limited or not, at any temperature that the paper tried, unless one foreign solid stayed favoured. The figures are rev-vdW-DF2's. Its new cases are too few for a pass. Of 6 processes that grew the metal, it grew it in 3, but all of those are just old cases with one more dose. In 6 that grew an oxide or a nitride, it grew no metal, but nothing else either. For 7 precursors, its temperatures of decomposition were a mean 219 K from the published ones (42% of the absolute temperature; +162 K with its sign), or 120 K (23%; +40 K) if their carbon can become graphite, against 85 K for guessing their median. Many of the published ones are only upper bounds, and one is disputed. On the old cases, which are no test of the changes, it grew the metal in 19 of the 24 that did (RPBE in 4, and rev-vdW-DF2 in 2 if every adsorbate crowds every other), and wrongly in 3 of the 11 that didn't. It was off by 78 K (16%; +58 K) in 18 lowest reported temperatures of growth, against 47 K for guessing, and by 267 K (50%; +255 K) in 8 of decomposition, or 126 K (24%; +37 K) with graphite, against 86 K. Temperatures outside 50 to 650 °C count as those ends, and without graphite 9 of the 15 precursors didn't decompose below 650 °C. Most of the processes that grew the metal burn the ligands of Ru, Rh or Ir, and none confirms the model's growth from a chloride, or of a silicide or an aluminide. The model also missed our pass mark on published processes for Co, Cu, Ni, Pt, W and four nitrides, with no silicide or aluminide among them. They were listed beforehand, but the model was then changed after runs on closely related cycles, and a few weren't calculated. In rev-vdW-DF2 it grew the metal in 13 of 15 that did (7 if every adsorbate crowds every other, and 4 in RPBE), though two of those were only a Cu precursor's own decomposition. The count stayed at 13 until more of nitrogen's steps were added, which made it 14, but that came after these results had been seen, so the gain is no test. It grew the metal in just 2 of 12 more that had been set aside as poorer tests. It grew a conducting nitride in 2 of 10 that did, and only from 450 °C. Of 28 that gave an oxide, another nitride or nothing, it wrongly grew the conductor in 11 (4 with that crowding), and nothing in 14. With O₂ or O₃ as the only co-reactant, all 12 processes of Co, Cu, Ni and W really gave oxides, but it gave the metal in 7. It was off by a mean 122 K (23% of the absolute temperature; +89 K with its sign) in 11 lowest reported temperatures of growth, most of all on the nitrides, against 79 K for guessing their median. In 11 temperatures of decomposition, many only bounds and none on Cu or Ni, it was off by 264 K (51%; +264 K), or 135 K (26%; +84 K) with graphite, against 66 K. Those figures count as 650 °C the 2 that didn't grow below that, and the 7 that didn't decompose (1 with graphite)."], "members": [{"member": "Ru(0001)", "note": "With shared crowding, 598 K. At 250 °C rev-vdW-DF2 favours solid C after Ru(tmm)(CO)3, by 1.01 eV an atom; and RuO2 after O3, by 0.84 eV an atom. The model keeps such atoms on top, for another dose to remove, so a real film may be less pure, or that solid. The precursor's carbon has no sink in the model's main runs, so any that stays shuts the face, and limits the growth by assumption. A lack of deposition by the precursor alone, or a window's upper end, is therefore no sign that it's stable. In the other limit, if its carbon can also become graphite with no barrier, which may be too easy, the precursor alone first goes on depositing at 300 °C in rev-vdW-DF2. Only bare C atoms and chains become graphite, so any other fragments can jam the face, and delay that by over 100 K.", "rev-vdW-DF2": 373.0, "r²SCAN+rVV10": 423.0, "optB88-vdW": 373.0, "RPBE": 398.0}, {"member": "Ru(10-11)", "note": "Perhaps lower in rev-vdW-DF2 and r²SCAN+rVV10. With shared crowding, 648 K. At 225 °C rev-vdW-DF2 favours solid C after Ru(tmm)(CO)3, by 0.80 eV an atom; and RuO2 after O3, by 0.77 eV an atom. The model keeps such atoms on top, for another dose to remove, so a real film may be less pure, or that solid. The precursor's carbon has no sink in the model's main runs, so any that stays shuts the face, and limits the growth by assumption. A lack of deposition by the precursor alone, or a window's upper end, is therefore no sign that it's stable. In the other limit, if its carbon can also become graphite with no barrier, which may be too easy, the precursor alone first goes on depositing at 275 °C in rev-vdW-DF2. Only bare C atoms and chains become graphite, so any other fragments can jam the face, and delay that by over 100 K. RuO3 leaves as fast as its vapour pressure in the model allows at 650 °C in r²SCAN+rVV10. That rate is an upper bound, and the pressure can be several powers of ten off, so any etching, onset or end of growth there is unsure. Near or below the simulated amounts of O*, DFT's layers rebuild the face or react, so their saturation is unsure, and a real face may go on reacting.", "rev-vdW-DF2": 323.0, "r²SCAN+rVV10": 323.0, "optB88-vdW": 348.0, "RPBE": 348.0}, {"member": "Ru(10-15)", "note": "With shared crowding, 523 K. At 275 °C rev-vdW-DF2 favours solid C after Ru(tmm)(CO)3, by 0.93 eV an atom; and RuO2 after O3, by 0.70 eV an atom. The model keeps such atoms on top, for another dose to remove, so a real film may be less pure, or that solid. In the model all sites are alike, and each fragment and top has the best place that was found, so on this face every site can act as the step's edge, and the terraces have no paths of their own. As the precursor lands, a ligand already lets go of much of its hold on the metal, so its binding includes that, and its first barriers aren't those of the whole molecule. Whether a search finds such a form is partly chance, and can make similar precursors' binding differ by over 2 eV. The precursor's carbon has no sink in the model's main runs, so any that stays shuts the face, and limits the growth by assumption. A lack of deposition by the precursor alone, or a window's upper end, is therefore no sign that it's stable. In the other limit, if its carbon can also become graphite with no barrier, which may be too easy, the precursor alone first goes on depositing at 125 °C in rev-vdW-DF2. Only bare C atoms and chains become graphite, so any other fragments can jam the face, and delay that by over 100 K. RuO2 or RuO3 leaves as fast as its vapour pressure in the model allows at 550 to 650 °C in rev-vdW-DF2; 600 to 650 °C in r²SCAN+rVV10; 525 to 650 °C in optB88-vdW; 400 to 600 °C in RPBE. That rate is an upper bound, and the pressure can be several powers of ten off, so any etching, onset or end of growth there is unsure. Up to 400 °C the film is etched as RuO4 in only some functionals (275 to 400 °C in RPBE), so that may be their error.", "rev-vdW-DF2": 398.0, "r²SCAN+rVV10": 398.0, "optB88-vdW": 423.0, "RPBE": 398.0}], "agreement": {"margin": 25.0, "all methods but RPBE": {"on_each_member's_sign": {"agree": 3, "disagree": 0}, "on_each_pair's_order": {"agree": 1, "disagree": 0, "too_close_to_tell": 2}}, "all methods": {"on_each_member's_sign": {"agree": 3, "disagree": 0}, "on_each_pair's_order": {"agree": 1, "disagree": 0, "too_close_to_tell": 2}}, "r²SCAN+rVV10 against rev-vdW-DF2": {"on_each_member's_sign": {"agree": 3, "disagree": 0}, "on_each_pair's_order": {"agree": 2, "disagree": 0, "too_close_to_tell": 1}, "mean_difference": 16.7, "mean_absolute_difference_as_percent_of_the_mean_size": 4.6, "mean_absolute_difference_in_changes_between_members_as_percent_of_their_mean_size": 66.7}, "optB88-vdW against rev-vdW-DF2": {"on_each_member's_sign": {"agree": 3, "disagree": 0}, "on_each_pair's_order": {"agree": 1, "disagree": 0, "too_close_to_tell": 2}, "mean_difference": 16.7, "mean_absolute_difference_as_percent_of_the_mean_size": 4.6, "mean_absolute_difference_in_changes_between_members_as_percent_of_their_mean_size": 33.3}, "RPBE against rev-vdW-DF2": {"on_each_member's_sign": {"agree": 3, "disagree": 0}, "on_each_pair's_order": {"agree": 2, "disagree": 0, "too_close_to_tell": 1}, "mean_difference": 16.7, "mean_absolute_difference_as_percent_of_the_mean_size": 4.6, "mean_absolute_difference_in_changes_between_members_as_percent_of_their_mean_size": 33.3}}}, {"quantity": "the lowest temperature at which one dose of the precursor by itself leaves a C atom a nm² in broken ligands, in K", "methods_and_checks": ["Our own mean-field simulations of thermal ALD on one face of the film, every 25 °C from 50 to 650 °C, with rate constants from plane-wave DFT: rev-vdW-DF2's structures and vibrations, and each functional's single points. Doses are 10 Pa of the precursor for 2 s and 100 Pa of each co-reactant for 10 s. optB88-vdW is close kin to rev-vdW-DF2, and RPBE has no dispersion, which can give a molecule a false barrier to landing. The model has only the film's own surface and buries free carbon only where a quantity says so, so it can miss the decomposition that ends a real window. It assumes that by-products never return, so that an uphill cycle can run, that a dose of Si or B limits itself, and that just one layer of a compound film can react in a cycle, and mixes freely. It also assumes that H and a co-reactant's own species don't crowd the precursor's, though in DFT's layers they do. Many windows rest on that, so a note gives rev-vdW-DF2's value with shared crowding where it differs. Each cycle has its own list of steps, whose choice can change a carbon-bearing precursor's growth hundreds of times, and decide whether there is any. A full layer can jam, since a step's products need their whole size in it, which can give a false lack of growth. Growth can be very sensitive to those sizes: making one residue 7% smaller cut one cycle's a hundredfold, and giving fragments that differ only in H their own sizes, in place of one, moved some onsets by over 200 K, in several functionals alike. Growth counts as the film's where it's near its composition, the precursor doesn't go on depositing with its residues, and no one foreign solid stays favoured, with over one atom a nm² of its foreign elements on the face, through all the doses (in unlimited growth, the precursor's) of the last cycle, or of most of the last ones where they swing. One usually is after some dose, so a real film may be impure. Growth doesn't count as self-limited where a longer dose of the precursor, or of a co-reactant with Al or Zn, was found to raise the deposit steeply, to several layers. All four functionals put every checked deposition from a halide, a carbonyl or RuO4 too far uphill, by about half of its enthalpy's mean size, so a lack of growth, or etching, may be false even where they agree. This model missed our pass mark against published processes (70% of each outcome right, and temperatures within 50 K, better than guessing their median and 75% in order). So did an earlier version, whose cases guided its changes. It ran at its own doses, on flat faces, and is fitted to no case, but wasn't built blind to any. Growth counted, self-limited or not, at any temperature that the paper tried, unless one foreign solid stayed favoured. The figures are rev-vdW-DF2's. Its new cases are too few for a pass. Of 6 processes that grew the metal, it grew it in 3, but all of those are just old cases with one more dose. In 6 that grew an oxide or a nitride, it grew no metal, but nothing else either. For 7 precursors, its temperatures of decomposition were a mean 219 K from the published ones (42% of the absolute temperature; +162 K with its sign), or 120 K (23%; +40 K) if their carbon can become graphite, against 85 K for guessing their median. Many of the published ones are only upper bounds, and one is disputed. On the old cases, which are no test of the changes, it grew the metal in 19 of the 24 that did (RPBE in 4, and rev-vdW-DF2 in 2 if every adsorbate crowds every other), and wrongly in 3 of the 11 that didn't. It was off by 78 K (16%; +58 K) in 18 lowest reported temperatures of growth, against 47 K for guessing, and by 267 K (50%; +255 K) in 8 of decomposition, or 126 K (24%; +37 K) with graphite, against 86 K. Temperatures outside 50 to 650 °C count as those ends, and without graphite 9 of the 15 precursors didn't decompose below 650 °C. Most of the processes that grew the metal burn the ligands of Ru, Rh or Ir, and none confirms the model's growth from a chloride, or of a silicide or an aluminide. The model also missed our pass mark on published processes for Co, Cu, Ni, Pt, W and four nitrides, with no silicide or aluminide among them. They were listed beforehand, but the model was then changed after runs on closely related cycles, and a few weren't calculated. In rev-vdW-DF2 it grew the metal in 13 of 15 that did (7 if every adsorbate crowds every other, and 4 in RPBE), though two of those were only a Cu precursor's own decomposition. The count stayed at 13 until more of nitrogen's steps were added, which made it 14, but that came after these results had been seen, so the gain is no test. It grew the metal in just 2 of 12 more that had been set aside as poorer tests. It grew a conducting nitride in 2 of 10 that did, and only from 450 °C. Of 28 that gave an oxide, another nitride or nothing, it wrongly grew the conductor in 11 (4 with that crowding), and nothing in 14. With O₂ or O₃ as the only co-reactant, all 12 processes of Co, Cu, Ni and W really gave oxides, but it gave the metal in 7. It was off by a mean 122 K (23% of the absolute temperature; +89 K with its sign) in 11 lowest reported temperatures of growth, most of all on the nitrides, against 79 K for guessing their median. In 11 temperatures of decomposition, many only bounds and none on Cu or Ni, it was off by 264 K (51%; +264 K), or 135 K (26%; +84 K) with graphite, against 66 K. Those figures count as 650 °C the 2 that didn't grow below that, and the 7 that didn't decompose (1 with graphite)."], "members": [{"member": "Ru(0001)", "note": "Perhaps lower in rev-vdW-DF2, r²SCAN+rVV10, optB88-vdW and RPBE. The precursor's carbon has no sink in the model's main runs, so any that stays shuts the face, and limits the growth by assumption. A lack of deposition by the precursor alone, or a window's upper end, is therefore no sign that it's stable. In the other limit, if its carbon can also become graphite with no barrier, which may be too easy, the precursor alone first goes on depositing at 300 °C in rev-vdW-DF2. Only bare C atoms and chains become graphite, so any other fragments can jam the face, and delay that by over 100 K.", "rev-vdW-DF2": 323.0, "r²SCAN+rVV10": 323.0, "optB88-vdW": 323.0, "RPBE": 323.0}, {"member": "Ru(10-11)", "note": "Perhaps lower in rev-vdW-DF2, r²SCAN+rVV10, optB88-vdW and RPBE. The precursor's carbon has no sink in the model's main runs, so any that stays shuts the face, and limits the growth by assumption. A lack of deposition by the precursor alone, or a window's upper end, is therefore no sign that it's stable. In the other limit, if its carbon can also become graphite with no barrier, which may be too easy, the precursor alone first goes on depositing at 275 °C in rev-vdW-DF2. Only bare C atoms and chains become graphite, so any other fragments can jam the face, and delay that by over 100 K. Near or below the simulated amounts of O*, DFT's layers rebuild the face or react, so their saturation is unsure, and a real face may go on reacting.", "rev-vdW-DF2": 323.0, "r²SCAN+rVV10": 323.0, "optB88-vdW": 323.0, "RPBE": 323.0}, {"member": "Ru(10-15)", "note": "Perhaps lower in rev-vdW-DF2, r²SCAN+rVV10, optB88-vdW and RPBE. In the model all sites are alike, and each fragment and top has the best place that was found, so on this face every site can act as the step's edge, and the terraces have no paths of their own. As the precursor lands, a ligand already lets go of much of its hold on the metal, so its binding includes that, and its first barriers aren't those of the whole molecule. Whether a search finds such a form is partly chance, and can make similar precursors' binding differ by over 2 eV. The precursor's carbon has no sink in the model's main runs, so any that stays shuts the face, and limits the growth by assumption. A lack of deposition by the precursor alone, or a window's upper end, is therefore no sign that it's stable. In the other limit, if its carbon can also become graphite with no barrier, which may be too easy, the precursor alone first goes on depositing at 125 °C in rev-vdW-DF2. Only bare C atoms and chains become graphite, so any other fragments can jam the face, and delay that by over 100 K.", "rev-vdW-DF2": 323.0, "r²SCAN+rVV10": 323.0, "optB88-vdW": 323.0, "RPBE": 323.0}], "agreement": {"margin": 25.0, "all methods but RPBE": {"on_each_member's_sign": {"agree": 3, "disagree": 0}, "on_each_pair's_order": {"agree": 0, "disagree": 0, "too_close_to_tell": 3}}, "all methods": {"on_each_member's_sign": {"agree": 3, "disagree": 0}, "on_each_pair's_order": {"agree": 0, "disagree": 0, "too_close_to_tell": 3}}, "r²SCAN+rVV10 against rev-vdW-DF2": {"on_each_member's_sign": {"agree": 3, "disagree": 0}, "on_each_pair's_order": {"agree": 0, "disagree": 0, "too_close_to_tell": 3}, "mean_difference": 0.0, "mean_absolute_difference_as_percent_of_the_mean_size": 0.0, "mean_absolute_difference_in_changes_between_members_as_percent_of_their_mean_size": null}, "optB88-vdW against rev-vdW-DF2": {"on_each_member's_sign": {"agree": 3, "disagree": 0}, "on_each_pair's_order": {"agree": 0, "disagree": 0, "too_close_to_tell": 3}, "mean_difference": 0.0, "mean_absolute_difference_as_percent_of_the_mean_size": 0.0, "mean_absolute_difference_in_changes_between_members_as_percent_of_their_mean_size": null}, "RPBE against rev-vdW-DF2": {"on_each_member's_sign": {"agree": 3, "disagree": 0}, "on_each_pair's_order": {"agree": 0, "disagree": 0, "too_close_to_tell": 3}, "mean_difference": 0.0, "mean_absolute_difference_as_percent_of_the_mean_size": 0.0, "mean_absolute_difference_in_changes_between_members_as_percent_of_their_mean_size": null}}}, {"quantity": "the lowest temperature at which the precursor by itself goes on depositing if its carbon can also become graphite with no barrier, in K", "methods_and_checks": ["Our own mean-field simulations of thermal ALD on one face of the film, every 25 °C from 50 to 650 °C, with rate constants from plane-wave DFT: rev-vdW-DF2's structures and vibrations, and each functional's single points. Doses are 10 Pa of the precursor for 2 s and 100 Pa of each co-reactant for 10 s. optB88-vdW is close kin to rev-vdW-DF2, and RPBE has no dispersion, which can give a molecule a false barrier to landing. The model has only the film's own surface and buries free carbon only where a quantity says so, so it can miss the decomposition that ends a real window. It assumes that by-products never return, so that an uphill cycle can run, that a dose of Si or B limits itself, and that just one layer of a compound film can react in a cycle, and mixes freely. It also assumes that H and a co-reactant's own species don't crowd the precursor's, though in DFT's layers they do. Many windows rest on that, so a note gives rev-vdW-DF2's value with shared crowding where it differs. Each cycle has its own list of steps, whose choice can change a carbon-bearing precursor's growth hundreds of times, and decide whether there is any. A full layer can jam, since a step's products need their whole size in it, which can give a false lack of growth. Growth can be very sensitive to those sizes: making one residue 7% smaller cut one cycle's a hundredfold, and giving fragments that differ only in H their own sizes, in place of one, moved some onsets by over 200 K, in several functionals alike. Growth counts as the film's where it's near its composition, the precursor doesn't go on depositing with its residues, and no one foreign solid stays favoured, with over one atom a nm² of its foreign elements on the face, through all the doses (in unlimited growth, the precursor's) of the last cycle, or of most of the last ones where they swing. One usually is after some dose, so a real film may be impure. Growth doesn't count as self-limited where a longer dose of the precursor, or of a co-reactant with Al or Zn, was found to raise the deposit steeply, to several layers. All four functionals put every checked deposition from a halide, a carbonyl or RuO4 too far uphill, by about half of its enthalpy's mean size, so a lack of growth, or etching, may be false even where they agree. This model missed our pass mark against published processes (70% of each outcome right, and temperatures within 50 K, better than guessing their median and 75% in order). So did an earlier version, whose cases guided its changes. It ran at its own doses, on flat faces, and is fitted to no case, but wasn't built blind to any. Growth counted, self-limited or not, at any temperature that the paper tried, unless one foreign solid stayed favoured. The figures are rev-vdW-DF2's. Its new cases are too few for a pass. Of 6 processes that grew the metal, it grew it in 3, but all of those are just old cases with one more dose. In 6 that grew an oxide or a nitride, it grew no metal, but nothing else either. For 7 precursors, its temperatures of decomposition were a mean 219 K from the published ones (42% of the absolute temperature; +162 K with its sign), or 120 K (23%; +40 K) if their carbon can become graphite, against 85 K for guessing their median. Many of the published ones are only upper bounds, and one is disputed. On the old cases, which are no test of the changes, it grew the metal in 19 of the 24 that did (RPBE in 4, and rev-vdW-DF2 in 2 if every adsorbate crowds every other), and wrongly in 3 of the 11 that didn't. It was off by 78 K (16%; +58 K) in 18 lowest reported temperatures of growth, against 47 K for guessing, and by 267 K (50%; +255 K) in 8 of decomposition, or 126 K (24%; +37 K) with graphite, against 86 K. Temperatures outside 50 to 650 °C count as those ends, and without graphite 9 of the 15 precursors didn't decompose below 650 °C. Most of the processes that grew the metal burn the ligands of Ru, Rh or Ir, and none confirms the model's growth from a chloride, or of a silicide or an aluminide. The model also missed our pass mark on published processes for Co, Cu, Ni, Pt, W and four nitrides, with no silicide or aluminide among them. They were listed beforehand, but the model was then changed after runs on closely related cycles, and a few weren't calculated. In rev-vdW-DF2 it grew the metal in 13 of 15 that did (7 if every adsorbate crowds every other, and 4 in RPBE), though two of those were only a Cu precursor's own decomposition. The count stayed at 13 until more of nitrogen's steps were added, which made it 14, but that came after these results had been seen, so the gain is no test. It grew the metal in just 2 of 12 more that had been set aside as poorer tests. It grew a conducting nitride in 2 of 10 that did, and only from 450 °C. Of 28 that gave an oxide, another nitride or nothing, it wrongly grew the conductor in 11 (4 with that crowding), and nothing in 14. With O₂ or O₃ as the only co-reactant, all 12 processes of Co, Cu, Ni and W really gave oxides, but it gave the metal in 7. It was off by a mean 122 K (23% of the absolute temperature; +89 K with its sign) in 11 lowest reported temperatures of growth, most of all on the nitrides, against 79 K for guessing their median. In 11 temperatures of decomposition, many only bounds and none on Cu or Ni, it was off by 264 K (51%; +264 K), or 135 K (26%; +84 K) with graphite, against 66 K. Those figures count as 650 °C the 2 that didn't grow below that, and the 7 that didn't decompose (1 with graphite)."], "members": [{"member": "Ru(0001)", "note": "The precursor's carbon has no sink in the model's main runs, so any that stays shuts the face, and limits the growth by assumption. A lack of deposition by the precursor alone, or a window's upper end, is therefore no sign that it's stable. In the other limit, if its carbon can also become graphite with no barrier, which may be too easy, the precursor alone first goes on depositing at 300 °C in rev-vdW-DF2. Only bare C atoms and chains become graphite, so any other fragments can jam the face, and delay that by over 100 K.", "rev-vdW-DF2": 573.0, "r²SCAN+rVV10": 598.0, "optB88-vdW": 573.0, "RPBE": 473.0}, {"member": "Ru(10-11)", "note": "With shared crowding, 523 K. The precursor's carbon has no sink in the model's main runs, so any that stays shuts the face, and limits the growth by assumption. A lack of deposition by the precursor alone, or a window's upper end, is therefore no sign that it's stable. In the other limit, if its carbon can also become graphite with no barrier, which may be too easy, the precursor alone first goes on depositing at 275 °C in rev-vdW-DF2. Only bare C atoms and chains become graphite, so any other fragments can jam the face, and delay that by over 100 K. Near or below the simulated amounts of O*, DFT's layers rebuild the face or react, so their saturation is unsure, and a real face may go on reacting.", "rev-vdW-DF2": 548.0, "r²SCAN+rVV10": 548.0, "optB88-vdW": 573.0, "RPBE": 473.0}, {"member": "Ru(10-15)", "note": "With shared crowding, 473 K. In the model all sites are alike, and each fragment and top has the best place that was found, so on this face every site can act as the step's edge, and the terraces have no paths of their own. As the precursor lands, a ligand already lets go of much of its hold on the metal, so its binding includes that, and its first barriers aren't those of the whole molecule. Whether a search finds such a form is partly chance, and can make similar precursors' binding differ by over 2 eV. The precursor's carbon has no sink in the model's main runs, so any that stays shuts the face, and limits the growth by assumption. A lack of deposition by the precursor alone, or a window's upper end, is therefore no sign that it's stable. In the other limit, if its carbon can also become graphite with no barrier, which may be too easy, the precursor alone first goes on depositing at 125 °C in rev-vdW-DF2. Only bare C atoms and chains become graphite, so any other fragments can jam the face, and delay that by over 100 K.", "rev-vdW-DF2": 398.0, "r²SCAN+rVV10": 423.0, "optB88-vdW": 398.0, "RPBE": 398.0}], "agreement": {"margin": 25.0, "all methods but RPBE": {"on_each_member's_sign": {"agree": 3, "disagree": 0}, "on_each_pair's_order": {"agree": 2, "disagree": 0, "too_close_to_tell": 1}}, "all methods": {"on_each_member's_sign": {"agree": 3, "disagree": 0}, "on_each_pair's_order": {"agree": 2, "disagree": 0, "too_close_to_tell": 1}}, "r²SCAN+rVV10 against rev-vdW-DF2": {"on_each_member's_sign": {"agree": 3, "disagree": 0}, "on_each_pair's_order": {"agree": 2, "disagree": 0, "too_close_to_tell": 1}, "mean_difference": 16.7, "mean_absolute_difference_as_percent_of_the_mean_size": 3.3, "mean_absolute_difference_in_changes_between_members_as_percent_of_their_mean_size": 14.3}, "optB88-vdW against rev-vdW-DF2": {"on_each_member's_sign": {"agree": 3, "disagree": 0}, "on_each_pair's_order": {"agree": 2, "disagree": 0, "too_close_to_tell": 1}, "mean_difference": 8.33, "mean_absolute_difference_as_percent_of_the_mean_size": 1.6, "mean_absolute_difference_in_changes_between_members_as_percent_of_their_mean_size": 14.3}, "RPBE against rev-vdW-DF2": {"on_each_member's_sign": {"agree": 3, "disagree": 0}, "on_each_pair's_order": {"agree": 2, "disagree": 0, "too_close_to_tell": 1}, "mean_difference": -58.3, "mean_absolute_difference_as_percent_of_the_mean_size": 11.5, "mean_absolute_difference_in_changes_between_members_as_percent_of_their_mean_size": 57.1}}}, {"quantity": "the width of the film's window of self-limited growth up to 400 °C, in K (25 for each temperature in it)", "methods_and_checks": ["Our own mean-field simulations of thermal ALD on one face of the film, every 25 °C from 50 to 650 °C, with rate constants from plane-wave DFT: rev-vdW-DF2's structures and vibrations, and each functional's single points. Doses are 10 Pa of the precursor for 2 s and 100 Pa of each co-reactant for 10 s. optB88-vdW is close kin to rev-vdW-DF2, and RPBE has no dispersion, which can give a molecule a false barrier to landing. The model has only the film's own surface and buries free carbon only where a quantity says so, so it can miss the decomposition that ends a real window. It assumes that by-products never return, so that an uphill cycle can run, that a dose of Si or B limits itself, and that just one layer of a compound film can react in a cycle, and mixes freely. It also assumes that H and a co-reactant's own species don't crowd the precursor's, though in DFT's layers they do. Many windows rest on that, so a note gives rev-vdW-DF2's value with shared crowding where it differs. Each cycle has its own list of steps, whose choice can change a carbon-bearing precursor's growth hundreds of times, and decide whether there is any. A full layer can jam, since a step's products need their whole size in it, which can give a false lack of growth. Growth can be very sensitive to those sizes: making one residue 7% smaller cut one cycle's a hundredfold, and giving fragments that differ only in H their own sizes, in place of one, moved some onsets by over 200 K, in several functionals alike. Growth counts as the film's where it's near its composition, the precursor doesn't go on depositing with its residues, and no one foreign solid stays favoured, with over one atom a nm² of its foreign elements on the face, through all the doses (in unlimited growth, the precursor's) of the last cycle, or of most of the last ones where they swing. One usually is after some dose, so a real film may be impure. Growth doesn't count as self-limited where a longer dose of the precursor, or of a co-reactant with Al or Zn, was found to raise the deposit steeply, to several layers. All four functionals put every checked deposition from a halide, a carbonyl or RuO4 too far uphill, by about half of its enthalpy's mean size, so a lack of growth, or etching, may be false even where they agree. This model missed our pass mark against published processes (70% of each outcome right, and temperatures within 50 K, better than guessing their median and 75% in order). So did an earlier version, whose cases guided its changes. It ran at its own doses, on flat faces, and is fitted to no case, but wasn't built blind to any. Growth counted, self-limited or not, at any temperature that the paper tried, unless one foreign solid stayed favoured. The figures are rev-vdW-DF2's. Its new cases are too few for a pass. Of 6 processes that grew the metal, it grew it in 3, but all of those are just old cases with one more dose. In 6 that grew an oxide or a nitride, it grew no metal, but nothing else either. For 7 precursors, its temperatures of decomposition were a mean 219 K from the published ones (42% of the absolute temperature; +162 K with its sign), or 120 K (23%; +40 K) if their carbon can become graphite, against 85 K for guessing their median. Many of the published ones are only upper bounds, and one is disputed. On the old cases, which are no test of the changes, it grew the metal in 19 of the 24 that did (RPBE in 4, and rev-vdW-DF2 in 2 if every adsorbate crowds every other), and wrongly in 3 of the 11 that didn't. It was off by 78 K (16%; +58 K) in 18 lowest reported temperatures of growth, against 47 K for guessing, and by 267 K (50%; +255 K) in 8 of decomposition, or 126 K (24%; +37 K) with graphite, against 86 K. Temperatures outside 50 to 650 °C count as those ends, and without graphite 9 of the 15 precursors didn't decompose below 650 °C. Most of the processes that grew the metal burn the ligands of Ru, Rh or Ir, and none confirms the model's growth from a chloride, or of a silicide or an aluminide. The model also missed our pass mark on published processes for Co, Cu, Ni, Pt, W and four nitrides, with no silicide or aluminide among them. They were listed beforehand, but the model was then changed after runs on closely related cycles, and a few weren't calculated. In rev-vdW-DF2 it grew the metal in 13 of 15 that did (7 if every adsorbate crowds every other, and 4 in RPBE), though two of those were only a Cu precursor's own decomposition. The count stayed at 13 until more of nitrogen's steps were added, which made it 14, but that came after these results had been seen, so the gain is no test. It grew the metal in just 2 of 12 more that had been set aside as poorer tests. It grew a conducting nitride in 2 of 10 that did, and only from 450 °C. Of 28 that gave an oxide, another nitride or nothing, it wrongly grew the conductor in 11 (4 with that crowding), and nothing in 14. With O₂ or O₃ as the only co-reactant, all 12 processes of Co, Cu, Ni and W really gave oxides, but it gave the metal in 7. It was off by a mean 122 K (23% of the absolute temperature; +89 K with its sign) in 11 lowest reported temperatures of growth, most of all on the nitrides, against 79 K for guessing their median. In 11 temperatures of decomposition, many only bounds and none on Cu or Ni, it was off by 264 K (51%; +264 K), or 135 K (26%; +84 K) with graphite, against 66 K. Those figures count as 650 °C the 2 that didn't grow below that, and the 7 that didn't decompose (1 with graphite)."], "members": [{"member": "Ru(0001)", "note": "With shared crowding, 50 K. The precursor's own deposition leaves 200 K of rev-vdW-DF2's window if its carbon can also become graphite with no barrier. At 250 °C rev-vdW-DF2 favours solid C after Ru(tmm)(CO)3, by 1.01 eV an atom; and RuO2 after O3, by 0.84 eV an atom. The model keeps such atoms on top, for another dose to remove, so a real film may be less pure, or that solid. The precursor's carbon has no sink in the model's main runs, so any that stays shuts the face, and limits the growth by assumption. A lack of deposition by the precursor alone, or a window's upper end, is therefore no sign that it's stable. In the other limit, if its carbon can also become graphite with no barrier, which may be too easy, the precursor alone first goes on depositing at 300 °C in rev-vdW-DF2. Only bare C atoms and chains become graphite, so any other fragments can jam the face, and delay that by over 100 K.", "rev-vdW-DF2": 300.0, "r²SCAN+rVV10": 275.0, "optB88-vdW": 275.0, "RPBE": 250.0}, {"member": "Ru(10-11)", "note": "With shared crowding, 50 K. The precursor's own deposition leaves 225 K of rev-vdW-DF2's window if its carbon can also become graphite with no barrier. At 225 °C rev-vdW-DF2 favours solid C after Ru(tmm)(CO)3, by 0.80 eV an atom; and RuO2 after O3, by 0.77 eV an atom. The model keeps such atoms on top, for another dose to remove, so a real film may be less pure, or that solid. The precursor's carbon has no sink in the model's main runs, so any that stays shuts the face, and limits the growth by assumption. A lack of deposition by the precursor alone, or a window's upper end, is therefore no sign that it's stable. In the other limit, if its carbon can also become graphite with no barrier, which may be too easy, the precursor alone first goes on depositing at 275 °C in rev-vdW-DF2. Only bare C atoms and chains become graphite, so any other fragments can jam the face, and delay that by over 100 K. RuO3 leaves as fast as its vapour pressure in the model allows at 650 °C in r²SCAN+rVV10. That rate is an upper bound, and the pressure can be several powers of ten off, so any etching, onset or end of growth there is unsure. Near or below the simulated amounts of O*, DFT's layers rebuild the face or react, so their saturation is unsure, and a real face may go on reacting.", "rev-vdW-DF2": 375.0, "r²SCAN+rVV10": 375.0, "optB88-vdW": 350.0, "RPBE": 350.0}, {"member": "Ru(10-15)", "note": "With shared crowding, 175 K. The precursor's own deposition leaves 0 K of rev-vdW-DF2's window if its carbon can also become graphite with no barrier. At 275 °C rev-vdW-DF2 favours solid C after Ru(tmm)(CO)3, by 0.93 eV an atom; and RuO2 after O3, by 0.70 eV an atom. The model keeps such atoms on top, for another dose to remove, so a real film may be less pure, or that solid. In the model all sites are alike, and each fragment and top has the best place that was found, so on this face every site can act as the step's edge, and the terraces have no paths of their own. As the precursor lands, a ligand already lets go of much of its hold on the metal, so its binding includes that, and its first barriers aren't those of the whole molecule. Whether a search finds such a form is partly chance, and can make similar precursors' binding differ by over 2 eV. The precursor's carbon has no sink in the model's main runs, so any that stays shuts the face, and limits the growth by assumption. A lack of deposition by the precursor alone, or a window's upper end, is therefore no sign that it's stable. In the other limit, if its carbon can also become graphite with no barrier, which may be too easy, the precursor alone first goes on depositing at 125 °C in rev-vdW-DF2. Only bare C atoms and chains become graphite, so any other fragments can jam the face, and delay that by over 100 K. RuO2 or RuO3 leaves as fast as its vapour pressure in the model allows at 550 to 650 °C in rev-vdW-DF2; 600 to 650 °C in r²SCAN+rVV10; 525 to 650 °C in optB88-vdW; 400 to 600 °C in RPBE. That rate is an upper bound, and the pressure can be several powers of ten off, so any etching, onset or end of growth there is unsure. Up to 400 °C the film is etched as RuO4 in only some functionals (275 to 400 °C in RPBE), so that may be their error.", "rev-vdW-DF2": 300.0, "r²SCAN+rVV10": 300.0, "optB88-vdW": 275.0, "RPBE": 150.0}], "agreement": {"margin": 25.0, "all methods but RPBE": {"on_each_member's_sign": {"agree": 3, "disagree": 0}, "on_each_pair's_order": {"agree": 2, "disagree": 0, "too_close_to_tell": 1}}, "all methods": {"on_each_member's_sign": {"agree": 3, "disagree": 0}, "on_each_pair's_order": {"agree": 2, "disagree": 0, "too_close_to_tell": 1}}, "r²SCAN+rVV10 against rev-vdW-DF2": {"on_each_member's_sign": {"agree": 3, "disagree": 0}, "on_each_pair's_order": {"agree": 2, "disagree": 0, "too_close_to_tell": 1}, "mean_difference": -8.33, "mean_absolute_difference_as_percent_of_the_mean_size": 2.6, "mean_absolute_difference_in_changes_between_members_as_percent_of_their_mean_size": 33.3}, "optB88-vdW against rev-vdW-DF2": {"on_each_member's_sign": {"agree": 3, "disagree": 0}, "on_each_pair's_order": {"agree": 2, "disagree": 0, "too_close_to_tell": 1}, "mean_difference": -25.0, "mean_absolute_difference_as_percent_of_the_mean_size": 7.7, "mean_absolute_difference_in_changes_between_members_as_percent_of_their_mean_size": 0.0}, "RPBE against rev-vdW-DF2": {"on_each_member's_sign": {"agree": 3, "disagree": 0}, "on_each_pair's_order": {"agree": 2, "disagree": 0, "too_close_to_tell": 1}, "mean_difference": -75.0, "mean_absolute_difference_as_percent_of_the_mean_size": 23.1, "mean_absolute_difference_in_changes_between_members_as_percent_of_their_mean_size": 166.7}}}]}